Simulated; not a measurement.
{"material": "I4/mmm PbF₄(001) on P-62m CaAgAs(10-10)", "family": "junctions of semiconductors and insulators", "design": {"substrate": "CaAgAs", "film": "PbF4", "fit": 1}, "method": "Our DFT code. r²SCAN+rVV10 with PAW at 480 eV and a dipole correction, on two stoichiometric slabs that meet at one interface, in vacuum. A metal's slab is about 12 Å thick, and another's about 18 to 22 Å, or less in the densest crystals. The learned potential PET-MAD, with D3, thins the strained film, relaxes each slab's far face, and searches the placings of a few stored endings. It moves a magnetic metal, and some other magnets, only as a whole, and those thin as a usual metal does. For up to three pairs of endings, DFT then relaxes up to 6 Å on each side of the interface, with the rest of the film rigid, and the same atoms of each slab alone. The values are those of the pair with the highest work of separation less the cost of its two cuts, which is the potential's less what the bare slabs gain in DFT. Band edges are the unstrained bulk crystals' in HSE06, plus spin–orbit shifts from r²SCAN in VASP where an element is as heavy as Cu (in a magnet, only with Se, Br, Te or I). They are lined up by the atoms' potentials in each slab's middle, and followed to the interface along any field there. Where a metal's carriers enter r²SCAN's own bands, they are read just behind the relaxed atoms. The crystals were relaxed once beforehand in VASP's r²SCAN+rVV10, and PET-MAD ranked their faces.", "check_against_measurements": {"summary": "The valence offsets were compared with published measurements on 103 pairs, whatever face was measured, and the conduction offsets on 40, many of them derived from measured gaps. They were 0.91 and 0.93 eV off (root mean square). Half of the valence offsets were within 0.38 eV, but 19 missed by over 1 eV, and the worst by 3.9 eV. Sorted afterwards, those with a face that is said to be made neutral by a partly filled plane, or with a warning of a field, did no better than predicting no change, and those with a gap of over 6 eV were about 1.2 eV off. The work and the dipole are unchecked. About a fifth of the library was added after this comparison: most of its magnets, ordered alloys and semimetals, every crystal of over 24 atoms, and those with Pr, Nd or a noble gas.", "properties": {"valence offset": {"bar": "missed, with a mean error in a change of 0.92 eV, against a bar of 0.35 and 1.76 for predicting no change", "least_change_taken_as_resolved": "0.95 eV"}, "conduction offset": {"bar": "missed, with a mean error in a change of 0.70 eV, against a bar of 0.35 and 1.42 for predicting no change", "least_change_taken_as_resolved": "0.95 eV"}}}, "known_limit": "Our DFT code often warns that a k-mesh, which is shifted off Γ, lacks the crystal's symmetry. For 107 bulk crystals with that warning, the HSE06 gaps were within 0.1 eV of VASP's. Its effect on the slabs is untested.", "no_result": "In the learned potential PET-MAD the two crystals' atoms mix at once, so the search found no abrupt interface.", "run_times": ["r²SCAN+rVV10 potentials and edges of a bulk crystal in our DFT code, 2 runs (5 to 9 atoms): 5 to 6 s each on 16 vCPUs (AMD EPYC).", "HSE06 band edges of a bulk crystal in our DFT code, 2 runs (5 to 9 atoms): 6 to 12 s each on 16 vCPUs (AMD EPYC)."]}